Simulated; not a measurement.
{"film": "amorphous In–Ga–Zn oxide (In:Ga:Zn = 1:3:6)", "defect": "an added O₂ molecule", "series": "O₂ molecules in amorphous In–Ga–Zn oxide (In:Ga:Zn = 1:3:6), from site to site", "method": "Plane-wave PAW DFT in our DFT code, at the one k-point (¼, ¼, ¼) and at the film's own fixed lattice. r²SCAN found the structures, with the middle of a smooth cutoff at 330 eV in the searches and then at 540 eV. HSE06, DD-PBE0 and HISS are single points at those structures, at 510 eV. DD-PBE0 has 1/ε∞ = 0.288 of exact exchange, by the film's calculated ε∞, and HISS is a double range-separated hybrid. An even number of electrons was relaxed without spin, and then tested for a lower magnetic state in r²SCAN, but not in the hybrids. \"HSE06, relaxed\" is no single point, but has each structure converged again in HSE06. At each charge DFT relaxed starting structures about the site. Where a first round of those gave a form of the wanted sort, with an even number of electrons, a learned potential proposed more. The lowest form of that sort was taken, which needn't be the lowest in the cell. Where hops were searched, it then settled, step by step, into any lower minimum that it reaches with its charge kept, either over less than 0.2 eV or, if that minimum is no hop away, by a way no higher than its lowest hop. The film wasn't annealed about it. The two added O stay bonded: as a molecule at 0, a superoxide at −1 and a peroxide at −2. Unlike other even forms, the molecule was relaxed with spin, as a triplet, and has to keep at least 1.4 of its spin of 2 on its own atoms. Two separate added O may lie lower, and so may the charge −4, as two oxide ions. The first starts lay within about 3.5 Å of the chosen O, and were followed wherever they relaxed to. No dispersion correction was added, which would lower a molecule's energy in the film. Its turning and rattling are treated as harmonic vibrations, which is crude in a wide void. A hop moves the defect by over 1.5 Å, or changes which anions are bonded to each other. It keeps its charge all the way, and in r²SCAN has a barrier back of at least 0.15 eV. Ways on which the charge leaves for a band weren't aimed at, and don't count. A hop may only cross the void that it's in, and leaving that can take several times as much, so the lowest doesn't show how mobile it is. It starts beside its cell's widest void, so the barriers to leaving that are probably higher than those between narrower places. Only the triplet's moves to other voids were aimed at, and at most sites only to those in which the molecule has at least 1.6 of its spin. That shuts out narrow voids, and any where it shares its spin with the film's O. A way counts if it keeps 1.4 at every minimum, though it may have less at a saddle. Splitting, or bonding to the film's O as a singlet, may be easier. A hop's barrier is r²SCAN's highest saddle over the start, with no zero-point energy or correction for images. Where it has several, those within 0.1 eV of that one were tested too, and some lower ones, as where its prefactor is large. Its rate adds the waiting time over any of them that lengthens the wait by a quarter or more in some method. An untested one may still be the slowest. A rate is along that one way, and counts no time in any minimum but the start. A hop's end may fall further. A single hop may be undone, so these aren't the activation energies of diffusion. Climbing-image nudged elastic bands (NEBs) ran towards the likeliest neighbouring minima. A saddle was sought at each hump, and any that converged was relaxed down both sides, until saddles, or NEBs with no hump, joined the two ends, or a few rounds had run. The lowest hops found are given, with each sort of end in turn. Rates are from harmonic transition-state theory with quantum modes and no thermal expansion, times Skodje and Truhlar's tunnelling factor for a parabolic barrier. A prefactor is one saddle's rate divided by exp(−barrier/kT), so it includes the zero-point energy, which the barrier leaves out. Every method's rate has r²SCAN's prefactor, in which any other mode within 15 cm⁻¹ of zero counts as 15. The modes are the whole cell's, at the lower cutoff. Structures and charges are r²SCAN's. A way that was still unjoined after a few rounds of NEBs was dropped, unless those put it under every joined hop, in which case more were run. In, Ga and Zn count as bonded to O, F or N within 2.65, 2.35 and 2.5 Å, and to Cl within 0.35 more. Two anions are bonded within 2.1 Å, or 2.3 with Cl. A metal's count of O leaves out an added O₂. Its bond to O is broken or made if it passes that length by 0.15 Å on both sides.", "film's_making": "The film is modelled by 8 cubic, periodic and stoichiometric cells of 154 atoms, with no surface and no hydrogen of their own. A learned potential cooled each from a melt, at 10 K/ps from 1,900 to 700 K, at no pressure. r²SCAN relaxed the cells to zero pressure, though a cube keeps a shear stress of about 1 GPa, and aged them: it put a vacancy (neutral, and +2) or a proton at each O, or a hydride beside each metal atom, relaxed, undid that and relaxed again, and kept any form that was over 0.04 eV lower with no O–O or metal–metal bond. A wider search can still find lower ones. A sputtered or ALD film isn't made so, and its structure may differ.", "known_errors": "At 14 sites of seven such defects in two compositions, r²SCAN's search was repeated with about twice the starts and paths. Two, of F and Cl in an O's place, found lower starts and hadn't ended. Of the others' 14 lowest barriers, eight stayed within 0.05 eV, and six fell, by 3 to 23%, so a lower hop is often missed. Converged again in cells four times as large, in r²SCAN at the lower cutoff, 13 barriers moved by 0.06 eV (root mean square; 4% of their mean), and one of them by about 20%. Another, which moves 26 atoms, didn't converge there. At the same structures, 94 r²SCAN barriers, none of them O₂'s, differed in VASP by 0.05 eV (root mean square; 4% of their mean), and the oxide ion's by 9%. Against the RPA at the same structures, 131 barriers of F, Cl, N₂ and the oxide ion differed by 8% in r²SCAN, 4% in HSE06, 5% in DD-PBE0 and 14% in HISS (root mean squares, over their mean of 1.3 eV). These defects' prefactors weren't tested, and nor was the harmonic approximation.", "lab_check": "We know of no measured barrier or rate that is surely this defect's, so these values are unchecked.", "cell": {"atoms": "In7 Ga21 Zn42 O84", "side_Å": 12.53, "film's_density_g/cm³": 5.44}, "site": "cell 1, site 87, an O that was chosen beside its cell's widest void", "charges": [{"charge": "0", "start": {"it_is": "a triplet O₂ molecule", "bonds": ["O–O at 1.227 Å"], "its_anions": [{"atom": "O", "its_metals_(and_how_many_O_each_has)": "none", "Bader_charge_e": -0.07, "spin": 0.87}, {"atom": "O", "its_metals_(and_how_many_O_each_has)": "none", "Bader_charge_e": -0.13, "spin": 0.87}]}, "other_charges'_lowest_forms,_with_electrons_at_the_conduction_edge": {"−1": {"away_Å": 0.2, "over_this_start,_with_that_move_but_no_barrier_eV": {"r²SCAN": -0.8, "HSE06": -1.11, "DD-PBE0": -1.56, "HISS": -1.52, "HSE06, relaxed": -1.12}}, "−2": {"away_Å": 3.4, "over_this_start,_with_that_move_but_no_barrier_eV": {"r²SCAN": -2.11, "HSE06": -2.71, "DD-PBE0": -3.64, "HISS": -3.64, "HSE06, relaxed": -2.73}}}, "search": "12 relaxations at neighbouring places, 5 NEBs and 5 saddles, some of which may be the same", "hops": [{"hop": "O₂ moves to another place", "its_move_Å": 3.98, "saddles_on_the_way": 1, "film's_change": {"furthest_move": "O by 4.14 Å", "move_over_0.5_Å": "2 O"}, "saddle": {"its_unstable_mode_moves_most": "O", "bonds": ["O–O at 1.220 Å"], "its_anions": [{"atom": "O", "its_metals_(and_how_many_O_each_has)": "none", "Bader_charge_e": -0.12, "spin": 0.83}, {"atom": "O", "its_metals_(and_how_many_O_each_has)": "Zn at 2.21 Å (4 O)", "Bader_charge_e": -0.09, "spin": 0.86}], "moving_O's_metals": "Zn at 2.21 Å (4 O)", "atoms_within_3.5_Å_of_the_moving_O_xyz": "O 0.00 0.00 0.00; O 0.21 1.15 -0.34; Zn -1.53 -0.39 1.54; O -1.07 0.07 -2.26; O 2.02 -0.51 -1.47; O -0.88 1.63 1.83; O 2.29 1.08 1.20; Ga 0.64 -0.57 -2.73; O -2.35 -1.70 0.23; Ga 0.89 2.17 1.81; O -0.28 -1.01 2.84; Ga 2.97 0.75 -0.54; Zn -1.84 -1.83 -1.86; Zn 2.58 -1.99 -0.27; In -1.58 2.08 -2.18", "imaginary_wavenumber_cm⁻¹": 79}, "end": {"it_is": "a triplet O₂ molecule", "bonds": ["O–O at 1.233 Å"], "its_anions": [{"atom": "O", "its_metals_(and_how_many_O_each_has)": "Zn at 2.42 Å (4 O)", "Bader_charge_e": -0.18, "spin": 0.77}, {"atom": "O", "its_metals_(and_how_many_O_each_has)": "Zn at 2.15 Å (4 O)", "Bader_charge_e": -0.08, "spin": 0.87}]}, "end_over_the_start_eV": {"r²SCAN": 0.11, "HSE06": 0.2, "DD-PBE0": 0.19, "HISS": 0.16, "HSE06, relaxed": 0.17}, "barrier_eV": {"r²SCAN": 0.63, "HSE06": 0.62, "DD-PBE0": 0.61, "HISS": 0.57, "HSE06, relaxed": 0.62}, "barrier's_range_across_methods": {"eV": 0.07, "percent_of_their_mean": 11}, "zero-point_change_eV": 0.04, "rates": {"100 °C": {"prefactor_THz": 0.29, "log10_of_the_rate_per_second": {"r²SCAN": 2.9, "HSE06": 3.1, "DD-PBE0": 3.3, "HISS": 3.8, "HSE06, relaxed": 3.2}, "range_in_decades": 0.9}, "250 °C": {"prefactor_THz": 0.34, "log10_of_the_rate_per_second": {"r²SCAN": 5.4, "HSE06": 5.6, "DD-PBE0": 5.7, "HISS": 6.1, "HSE06, relaxed": 5.6}, "range_in_decades": 0.7}, "400 °C": {"prefactor_THz": 0.37, "log10_of_the_rate_per_second": {"r²SCAN": 6.8, "HSE06": 6.9, "DD-PBE0": 7.0, "HISS": 7.3, "HSE06, relaxed": 7.0}, "range_in_decades": 0.5}}}], "notes": ["In r²SCAN, HSE06, DD-PBE0, HISS and relaxed HSE06, another charge's lowest form lies under the top of every hop that was found, so it may sooner change its charge in a film that has free electrons. Doing so in place may take more."]}], "note_on_the_runs": "A run of rough relaxations has up to four, with the time of all and the steps of the longest.", "run_times": ["rough r²SCAN relaxations of a search, in our DFT code, 3 runs (156 atoms): 824 to 1,642 s each on 8 vCPUs (AMD EPYC, Intel Xeon).", "rough r²SCAN bands, with their saddles and descents, in our DFT code, 5 runs (156 atoms): 1,135 to 8,004 s each on 8 vCPUs (Intel Xeon).", "r²SCAN saddle search and single point, in our DFT code (156 atoms): 436 s on 16 vCPUs (AMD EPYC).", "single points in HSE06, DD-PBE0, HISS, with the search for lower states, in our DFT code, 2 runs (156 atoms): 184 to 227 s each on one H100.", "HSE06 saddle search and single point, in our DFT code (156 atoms): 127 s on one H100.", "r²SCAN relaxation and single point, in our DFT code (156 atoms): 460 s on 16 vCPUs (AMD EPYC).", "HSE06 relaxation and single point, in our DFT code (156 atoms): 84 s on one H100.", "the whole cell's rough r²SCAN force constants, by finite differences, in our DFT code, 2 runs (156 atoms): 265 to 296 s each on one H100."]}